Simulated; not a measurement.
{"property": "nucleation of a metal on a surface: a small cluster, flat against heaped", "metal": "Re", "atoms": 2, "substrate": "bare GaN(10-10)", "series": ["Re clusters on bare GaN(10-10), by the number of atoms", "Clusters of 2 atoms on bare GaN(10-10), by the metal", "Clusters of 2 Re atoms, by the substrate"], "slab": "The slab was cut from the bulk crystal, with 4 bilayers and a bare, relaxed back. The lowest 2 are held. Its cell has 96 atoms.", "method": "Plane-wave PAW DFT, with a dipole correction, a 2×2 k-mesh and 0.03 eV of Gaussian smearing, from which the energies are extrapolated to none. r²SCAN+rVV10 (cutoff 510 eV) chose the structures. PBEsol (510 eV) and rev-vdW-DF2 (510 eV) relaxed those again wherever they give a value, with no wider search. All are on r²SCAN+rVV10's lattice. HSE06+D3(BJ) (510 eV) gives single points on r²SCAN+rVV10's structures. In the DFT code each final energy had a search for lower electronic states with collinear spins, which doesn't try every magnetic order. There is no spin–orbit, zero-point or thermal term, and no vibrations were calculated. The free atom is in each method's lowest state, which needn't be the real atom's.", "search": "The learned potentials PET-MAD-S v1.6.0 and PET-OMat-S v1.0.0 (with D3) and a third one relaxed 350 random, grown and altered starts, and any that split or came within 4.3 Å of its periodic image was dropped. r²SCAN+rVV10 at 450 eV on a 1×1 k-mesh shifted off Γ began to relax 19 of their low structures, and went on with 7, of which 4 had the full settings. A potential also chose some of the relaxations' steps, but every structure here ends on DFT's own forces (at most 0.06 eV/Å, or 0.08 in the other relaxed methods).", "definitions": "A cluster is heaped if an atom sits on top of others, or stands over 1.2 Å above one and clearly further from the slab, so an upright one counts. Any other is called flat, and can be tilted, puckered or even three-dimensional. Either may be a saddle. One under which a bond of the slab has parted counts apart, as reacted. Reactions, alloying and defects weren't searched for. But for their difference, the energies are of the lower of flat and heaped, and a positive binding is a gain.", "known_errors": "This method missed our own marks against measurements. In r²SCAN+rVV10, dimers' binding on metals had a median error of 47% (0.09 eV; always guessing the measured median gives 34%), too strong in 6 of 14, with the right sign in 10 of 11 changes over 0.1 eV. Lone atoms' binding, nearly all on metals, had a median error of 26% (0.53 eV; always guessing the measured median gives 15%), too strong in 21 of 26, with the right sign in 48 of 62 changes over 0.1 eV. Whether the flat cluster of six is the lower gave the observed wetting in 50 of 59 pairs, and wrongly said 'wets' in 9 and 'does not wet' in 0, while guessing that metals alone are wetted gets 50. No nitride, silica or passivated face was among these. A search of twice the effort from another seed, on 25 random pairs of this sort, ended over 0.1 eV lower for 8 of 129 structures and as much higher for 1 (by at most 1.2 eV, or 11% of that one's binding against free atoms). It found 6 forms that the first hadn't, and missed 3. With a denser mesh (and a metal one layer thicker) or a wider sheet, the binding per atom of 12 clusters of four against free atoms moved by at most 0.09 eV (2%). Heaped less flat moved by at most 0.11 eV (10% of its mean size), but for one case whose new search missed the lowest heap, by 2.0 eV.", "doubts": ["Some of these results are doubtful; see the notes after them."], "energies_eV": {"heaped less flat, for the whole cluster (positive if flat is lower)": {"r²SCAN+rVV10": 1.38, "PBEsol": 1.28, "rev-vdW-DF2": 1.35, "HSE06+D3(BJ)": 1.48}, "binding per atom, against lone adatoms": {"r²SCAN+rVV10": 1.23, "PBEsol": 1.12, "rev-vdW-DF2": 1.09, "HSE06+D3(BJ)": 1.26}, "binding of the last atom, against a lone adatom": {"r²SCAN+rVV10": 2.47, "PBEsol": 2.23, "rev-vdW-DF2": 2.18, "HSE06+D3(BJ)": 2.52}, "energy per atom over the bulk metal": {"r²SCAN+rVV10": 3.47, "PBEsol": 3.67, "rev-vdW-DF2": 3.31}, "binding per atom, against free atoms": {"r²SCAN+rVV10": 4.49, "PBEsol": 5.12, "rev-vdW-DF2": 4.78, "HSE06+D3(BJ)": 4.12}}, "agreement_on_the_sign": {"heaped less flat, for the whole cluster (positive if flat is lower)": "all 4 methods agree", "binding per atom, against lone adatoms": "all 4 methods agree"}, "reacted_over_the_lowest_intact_in_r²SCAN+rVV10_eV": -0.06, "structures_in_r²SCAN+rVV10": {"surface_cell_ang": [[10.85, 0.0], [-4.94, 9.09]], "flat": {"shape": "a line", "raised_atoms": 0, "distances_between_neighbours_ang": [2.19], "each_atom's_nearest_in_the_slab_ang": ["N 1.99", "N 1.99"], "heights_over_the_clean_slab's_highest_atom_but_H_ang": [1.62, 1.62], "largest_move_of_a_slab_atom_but_H_ang": 0.41, "bader_charge_e": 0.54, "atoms'_Hirshfeld_moments_muB": [-0.1, 0.1], "moment_of_the_cell_muB": 0.0, "highest_filled_and_lowest_empty_level_on_the_mesh_from_the_vacuum_eV": [-4.57, -3.77], "binding_within_the_cluster_lifted_off_and_frozen_eV": 2.9, "binding_of_that_frozen_cluster_to_the_slab_eV": 6.09, "distance_to_its_periodic_image_ang": 9.0, "atoms_from_its_middle_ang": ["Re 0.96 0.52 0.00", "Re -0.96 -0.52 0.00"], "nearest_slab_atoms_ang": ["N -0.82 -1.77 -1.55", "N 1.93 -0.27 -1.55", "Ga -2.33 1.11 -1.48", "Ga 0.34 2.56 -1.48", "Ga 0.20 -0.38 -2.59", "N -0.70 1.29 -2.63", "Ga -2.61 -1.98 -2.46", "Ga 3.08 1.11 -2.46"]}, "heaped": {"shape": "a line", "raised_atoms": 1, "distances_between_neighbours_ang": [2.16], "each_atom's_nearest_in_the_slab_ang": ["N 3.93", "N 2.12, N 2.12"], "heights_over_the_clean_slab's_highest_atom_but_H_ang": [3.55, 1.42], "largest_move_of_a_slab_atom_but_H_ang": 0.35, "bader_charge_e": 0.5, "atoms'_Hirshfeld_moments_muB": [2.6, -0.7], "moment_of_the_cell_muB": 2.0, "highest_filled_and_lowest_empty_level_on_the_mesh_from_the_vacuum_eV": [-4.42, -3.6], "binding_within_the_cluster_lifted_off_and_frozen_eV": 2.98, "binding_of_that_frozen_cluster_to_the_slab_eV": 4.63, "distance_to_its_periodic_image_ang": 10.3, "atoms_from_its_middle_ang": ["Re 0.07 -0.14 1.07", "Re -0.07 0.14 -1.07"], "nearest_slab_atoms_ang": ["N -1.64 -0.07 -2.47", "N 0.95 1.34 -2.47", "Ga -0.71 -1.86 -2.46", "Ga 1.95 -0.41 -2.46", "Ga -0.66 1.22 -3.52", "N 0.93 -1.71 -3.49"]}, "reacted": {"shape": "a line", "distances_between_neighbours_ang": [2.26], "each_atom's_nearest_in_the_slab_ang": ["N 1.84", "N 1.84"], "heights_over_the_clean_slab's_highest_atom_but_H_ang": [1.64, 1.64], "slab_bonds_parted": {"Ga–N": 2}, "largest_move_of_a_slab_atom_but_H_ang": 0.88, "bader_charge_e": 0.74, "atoms'_Hirshfeld_moments_muB": [0.1, 0.1], "moment_of_the_cell_muB": 0.0, "highest_filled_and_lowest_empty_level_on_the_mesh_from_the_vacuum_eV": [-4.25, -3.99], "distance_to_its_periodic_image_ang": 8.9, "atoms_from_its_middle_ang": ["Re 0.99 0.54 0.00", "Re -0.99 -0.54 0.00"], "nearest_slab_atoms_ang": ["N 0.86 1.63 -1.48", "N -1.84 0.17 -1.48", "Ga 2.27 -0.99 -1.39", "Ga -0.41 -2.44 -1.39", "Ga -0.64 1.18 -2.56"]}}, "states_in_HSE06+D3(BJ)": {"flat": {"moment_of_the_cell_muB": 2.0, "highest_filled_and_lowest_empty_level_on_the_mesh_from_the_vacuum_eV": [-4.7, -3.33]}, "heaped": {"moment_of_the_cell_muB": 2.0, "highest_filled_and_lowest_empty_level_on_the_mesh_from_the_vacuum_eV": [-4.62, -3.24]}, "clean slab": {"band_edges_from_the_vacuum_on_a_2x2_mesh_through_Gamma_eV": [-6.27, -3.46]}, "D3's_part_of_heaped_less_flat_which_can_jump_with_coordination_eV": 0.43}, "lone_adatom": {"binding_against_the_free_atom_eV": {"r²SCAN+rVV10": 3.26, "PBEsol": 4.0, "rev-vdW-DF2": 3.68, "HSE06+D3(BJ)": 2.86}, "in_r²SCAN+rVV10": {"each_atom's_nearest_in_the_slab_ang": ["N 1.88, N 1.88"], "heights_over_the_clean_slab's_highest_atom_but_H_ang": [1.1], "largest_move_of_a_slab_atom_but_H_ang": 0.64, "bader_charge_e": 0.79, "atoms'_Hirshfeld_moments_muB": [0.9], "moment_of_the_cell_muB": 1.0, "highest_filled_and_lowest_empty_level_on_the_mesh_from_the_vacuum_eV": [-5.08, -4.2]}}, "free_atom's_unpaired_electrons": {"r²SCAN+rVV10": 5.0, "PBEsol": 5.0, "rev-vdW-DF2": 5.0, "HSE06+D3(BJ)": 5.0}, "bulk_metal_cohesive_energy_eV": {"r²SCAN+rVV10": 7.96, "PBEsol": 8.79, "rev-vdW-DF2": 8.08}, "clean_slab_in_r²SCAN+rVV10": {"band_edges_from_the_vacuum_on_a_2x2_mesh_through_Gamma_eV": [-5.87, -3.91]}, "notes_on_the_results": {"doubts": ["With 1 and 2 Re a reacted structure lies lower in r²SCAN+rVV10, so the intact ones that the energies use are only metastable.", "The program questioned the state or energy of the heaped cluster in HSE06+D3(BJ) (dispersion_reference_change)."]}, "run_times": ["relaxations with a learned potential, and not DFT, 6 runs (97 to 98 atoms): 1 to 14 s each on one shared H100.", "search for a cluster's structures on the learned potential PET-MAD-S v1.6.0, 2 runs (97 to 98 atoms): 202 to 338 s each on 8 vCPUs (Intel Xeon).", "search for a cluster's structures on the learned potential PET-OMat-S v1.0.0, 2 runs (97 to 98 atoms): 117 to 359 s each on 8 vCPUs (AMD EPYC).", "r²SCAN+rVV10 points of a first look at a cluster, in the DFT code, 14 runs (97 to 98 atoms): 13 to 18 s each on one H100.", "r²SCAN+rVV10 points of a first look at a cluster (first steps chosen on PET-MAD-S v1.6.0, corrected to them), in the DFT code, 8 runs (97 to 98 atoms): 21 to 31 s each on one H100.", "r²SCAN+rVV10 points of a first look at a cluster (first steps chosen on PET-OMat-S v1.0.0, corrected to them), in the DFT code, 7 runs (97 to 98 atoms): 20 to 26 s each on one H100.", "r²SCAN+rVV10 points that relax a cluster (first steps chosen on PET-OMat-S v1.0.0, corrected to them), in the DFT code, 3 runs (97 to 98 atoms): 15 to 22 s each on one H100.", "r²SCAN+rVV10 points that relax a cluster, in the DFT code, 4 runs (98 atoms): 9 to 21 s each on one H100.", "r²SCAN+rVV10 points that relax a cluster (first steps chosen on PET-MAD-S v1.6.0, corrected to them), in the DFT code, 3 runs (97 to 98 atoms): 19 to 29 s each on one H100.", "r²SCAN+rVV10 points that relax a cluster, with the search for lower states, in the DFT code, 3 runs (98 atoms): 30 to 109 s each on one H100.", "r²SCAN+rVV10 points that relax a cluster, with the search for lower states (first steps chosen on PET-MAD-S v1.6.0, corrected to them), in the DFT code, 2 runs (97 to 98 atoms): 27 to 130 s each on one H100.", "PBEsol points that relax a cluster, with the search for lower states, in the DFT code, 2 runs (98 atoms): 21 to 51 s each on one H100.", "rev-vdW-DF2 points that relax a cluster, with the search for lower states, in the DFT code, 2 runs (98 atoms): 23 to 27 s each on one H100.", "HSE06+D3(BJ) single point of a cluster on its slab, with the search for lower states, in the DFT code, 3 runs (97 to 98 atoms): 46 to 159 s each on one H100.", "r²SCAN+rVV10 single points of a cluster lifted off its slab, with the search for lower states, in the DFT code, 2 runs (2 atoms): 11 to 14 s each on one H100.", "r²SCAN+rVV10 relaxation of a clean slab (96 atoms): 117 s on 16 vCPUs (AMD EPYC).", "test of whether clusters break a slab's bonds, on the learned potential PET-MAD-S v1.6.0 (100 atoms): 113 s on 4 vCPUs (Intel Xeon).", "test of whether clusters break a slab's bonds, on the learned potential PET-OMat-S v1.0.0 (100 atoms): 80 s on 4 vCPUs (Intel Xeon).", "drawing of a cluster's random starts, 14 runs (97 to 102 atoms): 3 to 4 s each on 4 vCPUs (AMD EPYC, Intel Xeon).", "r²SCAN+rVV10 points that relax a cluster, with the search for lower states (first steps chosen on PET-OMat-S v1.0.0, corrected to them), in the DFT code (97 atoms): 25 s on one H100.", "PBEsol relaxation of a clean slab, 2 runs (96 atoms): 19 to 77 s each on 16 vCPUs (AMD EPYC).", "PBEsol points that relax a cluster, with the search for lower states (first steps chosen on PET-OMat-S v1.0.0, corrected to them), in the DFT code (97 atoms): 28 s on one H100.", "rev-vdW-DF2 relaxation of a clean slab, 2 runs (96 atoms): 31 to 127 s each on 16 vCPUs (AMD EPYC).", "rev-vdW-DF2 points that relax a cluster, with the search for lower states (first steps chosen on PET-OMat-S v1.0.0, corrected to them), in the DFT code (97 atoms): 27 s on one H100.", "r²SCAN+rVV10 single point of a clean slab, with the search for lower states, in the DFT code (96 atoms): 79 s on 16 vCPUs (AMD EPYC).", "r²SCAN+rVV10 states of a free atom in the DFT code (1 atoms): 32 s on 8 vCPUs (AMD EPYC).", "r²SCAN+rVV10 relaxation of a bulk metal in the DFT code (2 atoms): 18 s on 8 vCPUs (AMD EPYC).", "r²SCAN+rVV10 single point of a clean slab, for its band edges, in the DFT code (96 atoms): 9 s on one H200.", "PBEsol single point of a clean slab, with the search for lower states, in the DFT code (96 atoms): 59 s on 16 vCPUs (AMD EPYC).", "PBEsol states of a free atom in the DFT code (1 atoms): 14 s on 8 vCPUs (AMD EPYC).", "PBEsol relaxation of a bulk metal in the DFT code (2 atoms): 11 s on 8 vCPUs (AMD EPYC).", "rev-vdW-DF2 single point of a clean slab, with the search for lower states, in the DFT code (96 atoms): 70 s on 16 vCPUs (AMD EPYC).", "rev-vdW-DF2 states of a free atom in the DFT code (1 atoms): 25 s on 8 vCPUs (AMD EPYC).", "rev-vdW-DF2 relaxation of a bulk metal in the DFT code (2 atoms): 15 s on 8 vCPUs (AMD EPYC).", "HSE06+D3(BJ) single point of a clean slab, with the search for lower states, in the DFT code (96 atoms): 40 s on one H100.", "HSE06+D3(BJ) states of a free atom in the DFT code (1 atoms): 29 s on 8 vCPUs (AMD EPYC).", "HSE06+D3(BJ) single point of a clean slab, for its band edges, in the DFT code (96 atoms): 11 s on one H100."]}